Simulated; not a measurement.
{"series": "Guests in orthorhombic MoN, on the N site", "what_changes": "the guest", "about": "These values are gathered from the members' own records, and the series may have further members that aren't given here. A pair of members is compared in the methods that have both. The methods disagree on it if two put it in opposite orders, each by more than any stated margin, and it's otherwise too close to tell if one is within that margin. Signs are counted likewise. A percentage is null where the mean size is within the margin. Agreement between methods doesn't show that they're right.", "quantities": [{"quantity": "the solution energy from the guest's element, with the replaced atom going to its own pure element, in eV", "methods_and_checks": ["Calculated in the DFT code at 0 K, at r²SCAN's structures, which began from a learned potential's search. The other methods are single points. These solution energies haven't been checked against measurements."], "members": [{"member": "Be", "note": "Its own record lists a doubt.", "r²SCAN": 3.28, "PBEsol": 2.93, "RPBE": 2.21, "optB86b-vdW": 2.95}, {"member": "Al", "note": "Its own record lists a doubt.", "r²SCAN": 6.45, "PBEsol": 6.1, "RPBE": 5.23, "optB86b-vdW": 6.0}, {"member": "Si", "note": "Its own record lists a doubt.", "r²SCAN": 4.4, "PBEsol": 4.19, "RPBE": 3.39, "optB86b-vdW": 4.23}, {"member": "Fe", "note": "Its own record lists a doubt.", "r²SCAN": 5.75, "PBEsol": 4.96, "RPBE": 4.3, "optB86b-vdW": 4.91}, {"member": "Co", "note": "Its own record lists a doubt.", "r²SCAN": 4.79, "PBEsol": 4.29, "RPBE": 3.63, "optB86b-vdW": 4.26}, {"member": "Ni", "note": "Its own record lists a doubt.", "r²SCAN": 4.26, "PBEsol": 3.87, "RPBE": 3.25, "optB86b-vdW": 3.88}, {"member": "Cu", "note": "Its own record lists a doubt.", "r²SCAN": 5.06, "PBEsol": 4.62, "RPBE": 4.03, "optB86b-vdW": 4.66}, {"member": "Zn", "note": "Its own record lists a doubt.", "r²SCAN": 5.68, "PBEsol": 5.22, "RPBE": 4.68, "optB86b-vdW": 5.26}, {"member": "Ga", "note": "Its own record lists a doubt.", "r²SCAN": 5.64, "PBEsol": 5.32, "RPBE": 4.7, "optB86b-vdW": 5.35}, {"member": "Ge", "note": "Its own record lists a doubt.", "r²SCAN": 5.29, "PBEsol": 5.12, "RPBE": 4.41, "optB86b-vdW": 5.12}, {"member": "Ru", "note": "Its own record lists a doubt.", "r²SCAN": 7.03, "PBEsol": 7.17, "RPBE": 6.03, "optB86b-vdW": 6.95}, {"member": "Rh", "note": "Its own record lists a doubt.", "r²SCAN": 5.98, "PBEsol": 5.98, "RPBE": 5.01, "optB86b-vdW": 5.85}, {"member": "Pd", "note": "Its own record lists a doubt.", "r²SCAN": 6.14, "PBEsol": 5.9, "RPBE": 5.11, "optB86b-vdW": 5.84}, {"member": "Ag", "note": "Its own record lists a doubt.", "r²SCAN": 8.04, "PBEsol": 7.52, "RPBE": 6.89, "optB86b-vdW": 7.52}, {"member": "Cd", "note": "Its own record lists a doubt.", "r²SCAN": 9.11, "PBEsol": 8.56, "RPBE": 7.98, "optB86b-vdW": 8.54}, {"member": "In", "note": "Its own record lists a doubt.", "r²SCAN": 9.59, "PBEsol": 9.17, "RPBE": 8.52, "optB86b-vdW": 9.14}, {"member": "Sn", "note": "Its own record lists a doubt.", "r²SCAN": 9.5, "PBEsol": 9.22, "RPBE": 8.34, "optB86b-vdW": 9.13}, {"member": "Sb", "note": "Its own record lists a doubt.", "r²SCAN": 9.02, "PBEsol": 8.81, "RPBE": 7.87, "optB86b-vdW": 8.72}, {"member": "Os", "note": "Its own record lists a doubt.", "r²SCAN": 8.14, "PBEsol": 8.28, "RPBE": 7.05, "optB86b-vdW": 8.0}, {"member": "Ir", "note": "Its own record lists a doubt.", "r²SCAN": 6.71, "PBEsol": 6.79, "RPBE": 5.67, "optB86b-vdW": 6.58}, {"member": "Pt", "note": "Its own record lists a doubt.", "r²SCAN": 6.14, "PBEsol": 6.05, "RPBE": 5.09, "optB86b-vdW": 5.93}, {"member": "Au", "note": "Its own record lists a doubt.", "r²SCAN": 7.51, "PBEsol": 7.17, "RPBE": 6.38, "optB86b-vdW": 7.12}, {"member": "Bi", "note": "Its own record lists a doubt.", "r²SCAN": 11.29, "PBEsol": 10.88, "RPBE": 10.02, "optB86b-vdW": 10.8}], "agreement": {"margin": 0.05, "PBEsol against r²SCAN": {"on_each_member's_sign": {"agree": 23, "disagree": 0}, "on_each_pair's_order": {"agree": 243, "disagree": 5, "too_close_to_tell": 5}, "mean_difference": -0.29, "mean_absolute_difference_as_percent_of_the_mean_size": 4.8, "mean_absolute_difference_in_changes_between_members_as_percent_of_their_mean_size": 11.4}, "RPBE against r²SCAN": {"on_each_member's_sign": {"agree": 23, "disagree": 0}, "on_each_pair's_order": {"agree": 248, "disagree": 3, "too_close_to_tell": 2}, "mean_difference": -1.09, "mean_absolute_difference_as_percent_of_the_mean_size": 16.2, "mean_absolute_difference_in_changes_between_members_as_percent_of_their_mean_size": 5.7}, "optB86b-vdW against r²SCAN": {"on_each_member's_sign": {"agree": 23, "disagree": 0}, "on_each_pair's_order": {"agree": 244, "disagree": 4, "too_close_to_tell": 5}, "mean_difference": -0.35, "mean_absolute_difference_as_percent_of_the_mean_size": 5.2, "mean_absolute_difference_in_changes_between_members_as_percent_of_their_mean_size": 8.8}}}]}